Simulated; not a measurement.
{"formula": "Ag(OH)F", "space_group": "P2_12_12_1", "property": "Bader charges", "method": {"name": "r²SCAN, with Bader's analysis of the density", "program": "our DFT code", "known_error": "In our tests on over 100 crystals, our DFT code's and VASP's mean charges of an element differed by 0.01 e in the median, and by about 0.3 e at most, in perchlorates, where our DFT code's match a calculation with all the electrons."}, "notes": ["A Bader charge is not an oxidation state: in a salt it's usually smaller, and in an alloy it also counts how the atoms share the space.", "Our own script averages the atoms' charges, and gives any maximum of the density on a bond between two like atoms of a non-metal or metalloid to those atoms.", "The remaining notes are on the crystal's structure and ground state.", "r²SCAN can choose the wrong magnetic order, or give one to a crystal that really has none."], "caution": "The crystal's structure or ground state is in some doubt; see the notes after the results.", "structure": {"cell": {"a": 4.866, "b": 5.37, "c": 6.668}, "sites": [["Ag", "4a", 0.232, 0.0257, 0.1277], ["O", "4a", 0.0028, 0.3709, 0.1217], ["H", "4a", 0.1576, 0.4926, 0.1107], ["F", "4a", 0.0844, 0.3326, 0.6214]], "relaxed_in": "r²SCAN", "starting_structure": "a guess, made by putting other elements into another crystal's structure, and relaxing or resizing it with learned potentials"}, "values": {"mean_charges_e": {"Ag": 1.12, "O": -1.04, "H": 0.65, "F": -0.73}, "mean_basin_volumes_Å3": {"Ag": 15.5, "O": 13.2, "H": 1.4, "F": 13.5}}, "ground_state": {"method": "r²SCAN", "program": "our DFT code", "energy_above_hull_meV_per_atom": 6, "magnetic_order": "antiferromagnetic"}, "notes_on_the_results": {"notes": ["The remaining notes are on the crystal's structure and ground state.", "Without a U, the gap in r²SCAN of a compound with moments on an open d shell can be several times too narrow."]}, "run_times": {"this_property": ["Our DFT code, r²SCAN single point with Bader charges (16 atoms, 480 k-points, spin-polarised): 2.5 min on 16 vCPUs (Intel Xeon)."]}}